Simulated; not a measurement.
{"material": "P6₃/mmc V₂AlC(0001) on I4₁/amd TiO₂(101)", "family": "metals on semiconductors and insulators", "design": {"substrate": "TiO2 I4_1/amd", "film": "V2AlC", "fit": 1}, "method": "One abrupt interface between two stoichiometric slabs in vacuum, at 0 K, with the film strained to the substrate. Indices are on the axes of each space group's standard setting. Each crystal was relaxed beforehand in r²SCAN+rVV10 in VASP. The learned potential PET-MAD ranked its faces and endings, and with D3 chose the arrangement, and but for magnetic metals and some other magnets set the film's thinning and inner displacements and each slab's far face, which DFT holds as they are. r²SCAN+rVV10 in our DFT code (PAW, 480 eV, dipole correction) relaxed up to 6 Å on each side of the interface, and the same atoms of each slab alone, for up to three pairs of endings. The values are those of the pair with the highest work of separation less the cost of its two cuts, which is the potential's less what the bare slabs gain in DFT. Band edges are those of the unstrained bulk crystals in HSE06, plus any spin–orbit shift from r²SCAN in VASP, lined up by the atoms' potentials in each slab's middle, and followed to the interface along any field there.", "check_against_measurements": {"summary": "The barriers were compared with published measurements on 249 pairs, whatever face was measured and with a pair's two barriers related by its measured gap, and were 0.45 eV off for electrons and 0.53 for holes (root mean square), with the largest misses on wide gaps. Their differences between two substrates under one metal beat predicting none, though for electrons only narrowly without the gaps of over 5 eV, but those between two metals on one substrate didn't: they were 0.44 eV off against 0.38, though 70% of those measured at 0.2 eV or more had the right sign. The works were compared with those of 62 pairs, mostly from liquid drops on ceramics or glass and then raised by 28% (the median by which the solid metals' calculated surface energies exceed their liquids' measured surface tensions), and were 0.76 J/m² too high on average, most of all on nitrides, SiC and diamond, and their differences were worse than predicting none (1.04 against 0.54 J/m²). The dipole is unchecked. Where two metals' barriers were calculated to differ by 0.65 eV or more, the measured difference was typically a third of that, so a ranking of metals is the calculation's, and may not hold in real contacts. The 25 electron barriers that were calculated at 0.6 eV or less, with 1.5 eV or more for holes, were 0.5 eV too low on average. About a fifth of the library was added after this comparison: most of its magnets, ordered alloys and semimetals, every crystal of over 24 atoms, and those with Pr, Nd or a noble gas. Eleven electron barriers with those metals, seven of them Cr's, were then 0.77 eV off, or 0.43 without Cr on BN, which was 2.2 eV too low. Three more were stopped unfinished.", "properties": {"electron barrier": {"bar": "missed, with an error in a change of substrate of 0.63 eV, against a bar of 0.40 and 1.31 for predicting no change", "least_change_taken_as_resolved": "0.65 eV"}, "hole barrier": {"bar": "missed, with an error in a change of substrate of 0.80 eV, against a bar of 0.40 and 1.71 for predicting no change", "least_change_taken_as_resolved": "0.8 eV"}}, "failed": {"a barrier's change between two metals on one substrate": "an error of 0.44 eV, against a bar of 0.40 and 0.38 for predicting no change", "work of separation": "an error in a change of 1.04 J/m², against a bar of 0.45 and 0.54 for predicting no change"}}, "known_limit": "Against measurements of liquid metals on crystals with a gap, this method's works of separation did worse than predicting no change. They are those of ideal, clean faces, and can be many times the measured ones, above all on diamond, SiC and nitrides. Our DFT code often warns that a k-mesh, which is shifted off Γ, lacks the crystal's symmetry. For 107 bulk crystals with that warning, the HSE06 gaps were within 0.1 eV of VASP's. Its effect on the slabs is untested.", "warnings": ["Nothing tests how far the two crystals would react in time, or whether this interface could be grown. Other faces, endings or oxygen contents can give very different values."], "caution": "Some of these results are doubtful; see the notes after them.", "substrate": {"formula": "TiO2", "space_group": "I4_1/amd", "lattice_lengths_A": [3.785, 3.785, 9.516], "face": "(101)", "cells_in_the_ending": 1, "outer_planes_before_relaxing": "O, TiO at 0.8 Å, TiO at 1.5 Å, O at 2.3 Å", "on_the_relaxed_bare_face": "each element's outermost atom lies at a depth of 0.0 Å for O and 0.8 Å for Ti", "hse06_gap_eV": 3.59, "r2scan_rvv10_gap_without_spin_orbit_coupling_eV": 2.48, "spin_orbit_coupling_included": false, "bare_ionisation_energy_eV": 8.53, "bare_electron_affinity_eV": 4.94}, "film": {"formula": "V2AlC", "space_group": "P6_3/mmc", "lattice_lengths_A": [2.88, 2.88, 13.097], "face": "(0001)", "cells_in_the_ending": 1, "outer_planes_before_relaxing": "V, C at 1.1 Å, V at 2.3 Å", "on_the_relaxed_bare_face": "each element's outermost atom lies at a depth of 0.0 Å for V, 1.0 Å for C and 4.3 Å for Al", "note": "The lattice lengths are the unstrained crystal's, and the bare levels the strained film's.", "bare_work_function_eV": 4.87}, "fit": "8 cells of V₂AlC(0001) on 3 of TiO₂(101), with [4-510] along [1-3-1], in 58.2 Å² and 172 atoms; the film is strained by +2.7% and −1.4% in the plane and −0.4% along its normal", "values": {"electron_barrier_eV": 0.14, "hole_barrier_eV": 3.45, "work_of_separation_J_per_m2": 2.54, "shortest_distance_across_A": 1.84, "interface_dipole_eV": -0.21}, "standard_errors": {"electron_barrier_eV": 0.2, "hole_barrier_eV": 0.2, "interface_dipole_eV": 0.2}, "definitions": {"electron_barrier_eV": "The substrate's conduction edge less the Fermi level.", "hole_barrier_eV": "The Fermi level less the substrate's valence edge.", "work_of_separation_J_per_m2": "The energy to part the interface into two relaxed slabs, with the film still strained.", "shortest_distance_across_A": "The shortest distance between an atom of the substrate and one of the film.", "interface_dipole_eV": "How far joining raises the film's levels against the substrate's, from where a common vacuum level puts them.", "standard_errors": "Rough allowances for tied endings, a field in a slab, charge in r²SCAN's bands or a semimetal's gap on the k-mesh. They aren't statistical, and leave out the method's own error."}, "search": ["the learned potential PET-MAD, with D3's dispersion, relaxed 32 placings of 2 pairs of endings, and has a work of separation of 3.09 J/m² for this one", "TiO₂ ends, before relaxing and in one cell of its face, in O, TiO at 0.8 Å, TiO at 1.5 Å, O at 2.3 Å", "V₂AlC ends, before relaxing and in one cell of its face, in V, C at 1.1 Å, V at 2.3 Å"], "other_endings": [], "bonding": "shortest distance across 1.84 Å (V–O, the film's atom first); contacts within 1.17 times their covalent radii and 0.7 Å of both atoms' shortest: V–O 17.2 per nm² at 1.84–2.23 Å, V–Ti 3.4 per nm² at 2.62 Å", "structure": {"cell_A": [[-5.678, -5.121, 0.0], [5.678, -5.121, 0.0], [0.0, 0.0, 46.08]], "symbols": "O Ti O O Ti O O Ti O O Ti O O Ti O O Ti O O Ti O O Ti O O Ti O O Ti O O Ti O O Ti O O Ti O O Ti O O Ti O O Ti O O Ti O O Ti O O Ti O O Ti O O Ti O O Ti O O Ti O O Ti O O Ti O O Ti O O Ti O O Ti O O Ti O O Ti O O Ti O O Ti O O Ti O O Ti O O Ti O O Ti O Al V C V Al V C V Al V C V Al V C V Al V C V Al V C V Al V C V Al V C V Al V C V Al V C V Al V C V Al V C V Al V C V Al V C V Al V C V Al V C V", "substrate_atoms": 108, "positions_from_the_learned_potential_A": [[-1.9, -4.17, 6.77], [-1.9, -2.56, 7.63], [-0.0, -2.06, 7.4], [3.78, -5.73, 8.18], [-0.01, -0.23, 8.19], [-1.89, -3.5, 9.14], [-0.0, -0.62, 10.23], [-1.89, -3.98, 11.03], [0.0, -3.58, 11.16], [-1.89, -2.1, 11.71], [-0.0, -1.74, 11.86], [-1.89, -5.01, 12.59], [-0.0, -2.07, 13.76], [-0.0, -0.22, 14.5], [-0.0, -4.98, 14.64], [-1.89, -3.5, 15.23], [-0.0, -3.13, 15.38], [-0.0, -1.29, 16.11], [-0.0, -3.47, 17.28], [-0.0, -1.62, 18.01], [3.79, -6.38, 18.16], [-1.89, -4.9, 18.75], [-0.0, -4.53, 18.89], [-0.0, -2.69, 19.63], [-0.0, -4.87, 20.8], [-0.0, -3.02, 21.53], [-1.9, -2.65, 21.7], [-0.0, -1.19, 22.26], [3.79, -5.93, 22.4], [-0.08, -4.08, 23.16], [3.82, -6.26, 24.42], [0.01, -4.48, 25.0], [-2.01, -3.93, 25.23], [0.06, -2.77, 26.2], [-1.79, -2.23, 26.16], [3.62, -5.44, 26.82], [1.89, -4.17, 6.77], [1.89, -2.56, 7.63], [-1.89, -7.18, 7.4], [-3.79, -5.73, 8.18], [-1.9, -5.35, 8.19], [1.89, -3.5, 9.14], [-1.89, -5.74, 10.23], [1.9, -3.98, 11.03], [3.79, -3.58, 11.16], [1.89, -2.1, 11.71], [-1.89, -6.86, 11.86], [1.89, -5.01, 12.59], [-1.89, -7.19, 13.76], [-1.89, -5.34, 14.5], [3.79, -4.98, 14.64], [1.89, -3.5, 15.23], [-1.89, -8.26, 15.38], [-1.89, -6.41, 16.11], [3.79, -3.47, 17.28], [-1.89, -6.74, 18.01], [-3.79, -6.38, 18.16], [1.89, -4.9, 18.75], [3.79, -4.53, 18.89], [-1.89, -7.81, 19.63], [3.79, -4.87, 20.8], [-1.89, -8.14, 21.53], [1.89, -2.7, 21.71], [-1.89, -6.31, 22.26], [-3.79, -5.95, 22.32], [3.85, -4.08, 23.16], [-3.78, -6.32, 24.27], [3.78, -4.48, 25.0], [1.89, -4.05, 25.04], [-1.95, -7.89, 26.2], [1.89, -2.23, 25.97], [-3.79, -5.51, 26.58], [-0.0, -9.29, 6.77], [-0.0, -7.68, 7.63], [1.89, -7.18, 7.4], [-0.0, -5.73, 8.18], [1.88, -5.35, 8.19], [-0.0, -8.62, 9.14], [1.89, -5.74, 10.23], [0.0, -9.1, 11.03], [-3.79, -3.58, 11.16], [-0.0, -7.22, 11.71], [1.89, -6.86, 11.86], [-0.0, -10.13, 12.59], [1.89, -7.19, 13.76], [1.89, -5.34, 14.5], [-3.79, -4.98, 14.64], [-0.0, -8.62, 15.23], [1.89, -8.26, 15.38], [1.89, -6.41, 16.11], [-3.79, -3.47, 17.28], [1.89, -6.74, 18.01], [-0.0, -6.38, 18.16], [-0.0, -10.02, 18.75], [-3.79, -4.53, 18.89], [1.89, -7.81, 19.63], [-3.79, -4.87, 20.8], [1.89, -8.14, 21.53], [0.01, -7.77, 21.7], [1.89, -6.29, 22.33], [-0.0, -5.93, 22.4], [-3.79, -4.11, 23.1], [-0.03, -6.26, 24.42], [-3.78, -4.58, 24.93], [0.1, -9.06, 25.23], [1.9, -7.63, 27.0], [-0.11, -7.35, 26.15], [0.16, -5.44, 26.82], [3.31, -4.87, 39.31], [4.73, -5.73, 37.11], [-0.95, -9.15, 35.99], [3.31, -4.88, 34.87], [4.73, -5.75, 32.73], [3.26, -4.83, 30.53], [-0.95, -9.12, 29.43], [4.64, -5.74, 28.43], [0.48, -4.87, 39.31], [1.89, -5.73, 37.11], [1.89, -4.03, 35.99], [0.47, -4.88, 34.87], [1.89, -5.75, 32.73], [0.53, -4.83, 30.53], [1.89, -4.0, 29.26], [1.89, -5.83, 28.23], [-0.94, -2.31, 39.31], [0.47, -3.17, 37.11], [0.47, -1.47, 35.99], [-0.95, -2.32, 34.87], [0.47, -3.19, 32.73], [-0.93, -2.34, 30.59], [0.45, -1.46, 29.44], [0.39, -3.06, 28.24], [1.89, -7.43, 39.31], [-2.37, -3.17, 37.11], [3.31, -6.59, 35.99], [1.89, -7.44, 34.87], [-2.37, -3.19, 32.73], [1.89, -7.41, 30.67], [3.29, -6.58, 29.53], [-2.46, -3.12, 28.48], [-0.94, -7.43, 39.31], [0.47, -8.29, 37.11], [0.47, -6.59, 35.99], [-0.95, -7.44, 34.87], [0.47, -8.31, 32.73], [-0.97, -7.46, 30.59], [0.49, -6.58, 29.53], [0.57, -8.24, 28.48], [-2.36, -4.87, 39.31], [-0.95, -5.73, 37.11], [-0.95, -4.03, 35.99], [-2.37, -4.88, 34.87], [-0.95, -5.75, 32.73], [-2.34, -4.9, 30.6], [-0.94, -4.0, 29.43], [-0.86, -5.74, 28.43], [-5.2, -4.87, 39.31], [-3.79, -5.73, 37.11], [-3.79, -4.03, 35.99], [-5.21, -4.88, 34.87], [-3.79, -5.75, 32.73], [-5.24, -4.9, 30.6], [-3.79, -4.06, 29.58], [-3.79, -5.73, 28.41], [1.89, -2.31, 39.31], [3.31, -3.17, 37.11], [-2.37, -6.59, 35.99], [1.89, -2.32, 34.87], [3.31, -3.19, 32.73], [1.89, -2.38, 30.51], [-2.35, -6.58, 29.44], [3.39, -3.06, 28.24]], "relaxed_positions_A": [[-1.9, -4.17, 6.77], [-1.9, -2.56, 7.63], [-0.0, -2.06, 7.4], [3.78, -5.73, 8.18], [-0.01, -0.23, 8.19], [-1.89, -3.5, 9.14], [-0.0, -0.62, 10.23], [-1.89, -3.98, 11.03], [0.0, -3.58, 11.16], [-1.89, -2.1, 11.71], [0.0, -1.74, 11.86], [-1.89, -5.01, 12.59], [0.0, -2.07, 13.76], [0.0, -0.22, 14.5], [0.0, -4.98, 14.64], [-1.89, -3.5, 15.23], [0.0, -3.13, 15.38], [0.0, -1.29, 16.11], [0.0, -3.47, 17.28], [0.0, -1.62, 18.01], [3.79, -6.38, 18.16], [-1.89, -4.9, 18.75], [0.0, -4.53, 18.89], [0.0, -2.69, 19.63], [0.0, -4.87, 20.8], [0.0, -3.02, 21.53], [-1.9, -2.64, 21.7], [-0.0, -1.18, 22.28], [3.79, -5.94, 22.39], [-0.06, -4.08, 23.17], [3.82, -6.28, 24.43], [-0.01, -4.5, 24.99], [-1.97, -4.0, 25.27], [0.05, -2.74, 26.2], [-1.82, -2.23, 26.15], [3.56, -5.44, 26.84], [1.89, -4.17, 6.77], [1.89, -2.56, 7.63], [-1.89, -7.18, 7.4], [-3.79, -5.73, 8.18], [-1.9, -5.35, 8.19], [1.89, -3.5, 9.14], [-1.89, -5.74, 10.23], [1.9, -3.98, 11.03], [3.79, -3.58, 11.16], [1.89, -2.1, 11.71], [-1.89, -6.86, 11.86], [1.89, -5.01, 12.59], [-1.89, -7.19, 13.76], [-1.89, -5.34, 14.5], [3.79, -4.98, 14.64], [1.89, -3.5, 15.23], [-1.89, -8.26, 15.38], [-1.89, -6.41, 16.11], [3.79, -3.47, 17.28], [-1.89, -6.74, 18.01], [-3.79, -6.38, 18.16], [1.89, -4.9, 18.75], [3.79, -4.53, 18.89], [-1.89, -7.81, 19.63], [3.79, -4.87, 20.8], [-1.89, -8.14, 21.53], [1.89, -2.68, 21.7], [-1.89, -6.31, 22.28], [-3.79, -5.95, 22.32], [3.84, -4.08, 23.17], [-3.79, -6.34, 24.27], [3.8, -4.5, 24.99], [1.89, -4.08, 25.09], [-1.94, -7.86, 26.2], [1.89, -2.27, 25.91], [-3.79, -5.55, 26.6], [-0.0, -9.29, 6.77], [-0.0, -7.68, 7.63], [1.89, -7.18, 7.4], [-0.0, -5.73, 8.18], [1.88, -5.35, 8.19], [-0.0, -8.62, 9.14], [1.89, -5.74, 10.23], [0.0, -9.1, 11.03], [-3.79, -3.58, 11.16], [0.0, -7.22, 11.71], [1.89, -6.86, 11.86], [0.0, -10.13, 12.59], [1.89, -7.19, 13.76], [1.89, -5.34, 14.5], [-3.79, -4.98, 14.64], [0.0, -8.62, 15.23], [1.89, -8.26, 15.38], [1.89, -6.41, 16.11], [-3.79, -3.47, 17.28], [1.89, -6.74, 18.01], [0.0, -6.38, 18.16], [0.0, -10.02, 18.75], [-3.79, -4.53, 18.89], [1.89, -7.81, 19.63], [-3.79, -4.87, 20.8], [1.89, -8.14, 21.53], [0.01, -7.76, 21.7], [1.89, -6.3, 22.34], [-0.0, -5.94, 22.39], [-3.79, -4.11, 23.12], [-0.04, -6.28, 24.43], [-3.79, -4.6, 24.95], [0.08, -9.12, 25.27], [1.89, -7.7, 26.98], [-0.07, -7.35, 26.15], [0.22, -5.44, 26.84], [3.32, -4.96, 39.31], [4.73, -5.82, 37.11], [-0.94, -9.24, 36.0], [3.31, -4.97, 34.87], [4.73, -5.84, 32.73], [3.26, -4.93, 30.52], [-0.95, -9.2, 29.46], [4.67, -5.78, 28.42], [0.48, -4.96, 39.31], [1.89, -5.82, 37.11], [1.89, -4.11, 36.0], [0.47, -4.97, 34.87], [1.89, -5.84, 32.73], [0.52, -4.93, 30.52], [1.89, -4.08, 29.26], [1.89, -5.92, 28.24], [-0.94, -2.4, 39.31], [0.48, -3.26, 37.11], [0.47, -1.55, 36.0], [-0.94, -2.41, 34.87], [0.47, -3.28, 32.73], [-0.92, -2.41, 30.57], [0.46, -1.54, 29.43], [0.38, -3.18, 28.24], [1.9, -7.52, 39.31], [-2.36, -3.26, 37.11], [3.31, -6.68, 36.0], [1.89, -7.53, 34.87], [-2.37, -3.28, 32.73], [1.89, -7.5, 30.64], [3.31, -6.66, 29.51], [-2.46, -3.23, 28.49], [-0.94, -7.52, 39.31], [0.48, -8.38, 37.11], [0.47, -6.68, 36.0], [-0.94, -7.53, 34.87], [0.47, -8.4, 32.73], [-0.97, -7.53, 30.57], [0.47, -6.66, 29.51], [0.56, -8.35, 28.49], [-2.36, -4.96, 39.31], [-0.94, -5.82, 37.11], [-0.94, -4.11, 36.0], [-2.36, -4.97, 34.87], [-0.95, -5.84, 32.73], [-2.33, -4.99, 30.61], [-0.94, -4.08, 29.46], [-0.89, -5.78, 28.42], [-5.2, -4.96, 39.31], [-3.78, -5.82, 37.11], [-3.78, -4.11, 36.0], [-5.2, -4.97, 34.87], [-3.79, -5.84, 32.73], [-5.24, -4.99, 30.61], [-3.79, -4.14, 29.61], [-3.79, -5.76, 28.42], [1.9, -2.4, 39.31], [3.31, -3.26, 37.11], [-2.36, -6.68, 36.0], [1.89, -2.41, 34.87], [3.31, -3.28, 32.73], [1.89, -2.46, 30.5], [-2.36, -6.66, 29.43], [3.4, -3.18, 28.24]], "largest_force_eV_per_A": 0.054}, "notes_on_the_results": {"warnings": ["The Fermi level has reached r²SCAN's own conduction band, whose carriers hold it back, so the barriers are less sure. The edges are read just behind the relaxed atoms."]}, "run_times": ["structure search with the learned potential PET-MAD and D3 (172 atoms): 337 s on 16 vCPUs (Intel Xeon).", "r²SCAN+rVV10 potentials and edges of a bulk crystal in our DFT code (6 atoms): 7 s on 16 vCPUs (Intel Xeon).", "HSE06 band edges of a bulk crystal in our DFT code (6 atoms): 8 s on 16 vCPUs (AMD EPYC).", "r²SCAN+rVV10 relaxation of a slab in our DFT code, 3 runs (64 to 172 atoms): 27 to 514 s each on 16 vCPUs (AMD EPYC).", "r²SCAN+rVV10 single point of a slab in our DFT code, 3 runs (64 to 172 atoms): 35 to 248 s each on 16 vCPUs (AMD EPYC)."]}